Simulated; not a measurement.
{"formula": "CaCuO2", "space_group": "P4/mmm", "property": "effective masses", "method": {"name": "r²SCAN without spin–orbit coupling or phonons, as the bare bands' conductivity masses, averaged over each edge's carriers at 300 K", "program": "The DFT code and BoltzTraP2 26.3.1", "known_error": "We have no test on magnets, whose masses depend strongly on the functional."}, "notes": ["A carrier's mass is the harmonic mean over directions.", "The distance to the next band is the least at one k-point, among the states within 0.1 eV of the edge.", "The moments are held in their order, which a real crystal may have lost at 300 K. Another order, even of nearly the same energy, can halve or double a heavy mass.", "Values are capped at 50 mₑ. A heavier mass is only rough, and the interpolation's noise can make it far too light.", "The remaining notes are on the crystal's structure and ground state.", "r²SCAN can choose the wrong magnetic order, or give one to a crystal that really has none."], "caution": "Some of these results are doubtful; see the notes after them.", "structure": {"cell": {"a": 3.837, "c": 3.162}, "sites": [["Ca", "1a", 0, 0, 0], ["Cu", "1d", 0.5, 0.5, 0.5], ["O", "2e", 0, 0.5, 0.5]], "relaxed_in": "r²SCAN", "starting_structure": "a guess, made by putting other elements into another crystal's structure, and relaxing or resizing it with learned potentials"}, "values": {"electron_mass_mₑ": 0.77, "electron_masses_by_direction_mₑ": {"in the ab plane": 0.55, "along c": 3.8}, "electron_density_of_states_mass_mₑ": 1.6, "effective_density_of_conduction_states_at_300_K_per_cm3": 5.1e+19, "distance_to_the_next_conduction_band_of_its_spin_eV": 4.29, "hole_mass_mₑ": 0.46, "hole_masses_by_direction_mₑ": {"in the ab plane": 0.3, "along c": "over 50"}, "hole_density_of_states_mass_mₑ": 4.0, "effective_density_of_valence_states_at_300_K_per_cm3": 2e+20, "distance_to_the_next_valence_band_of_its_spin_eV": 0.94}, "ground_state": {"method": "r²SCAN", "program": "dft", "energy_above_hull_meV_per_atom": 8, "magnetic_order": "antiferromagnetic"}, "notes_on_the_results": {"notes": ["Holes: 0.30 mₑ in the ab plane and 390 along c, with a harmonic mean of 0.46. Their density-of-states mass, with all bands and valleys, is 3.95 mₑ. At the edge's own wavevector, the next band of its spin lies 1.37 eV lower. Among the states within 0.1 eV of the edge, that vertical distance falls to about 0.94 eV.", "The gap of these bands, 0.20 eV, is well under HSE06's, 2.37, but HSE06 can overstate the gaps of such compounds, so either may be the nearer.", "The magnetic cell is twice as large as the crystal's primitive cell. That folds the bands, so the next band can be the same one, brought from another wavevector.", "The remaining notes are on the crystal's structure and ground state.", "The crystal's relaxation began in space group Cmme with 8 atoms in the primitive cell, and ended within 0.03 Å of the higher symmetry of space group P4/mmm.", "Learned potentials relaxed some other structures of this formula and put them higher, and DFT didn't calculate them, so one may still be lower.", "Without a U, the gap in r²SCAN of a compound with moments on an open d shell can be several times too narrow."]}, "run_times": {"this_property": ["r²SCAN single point with band energies (8 atoms, 384 k-points, bands at 66 k-points, spin-polarised): 15 s on 4 vCPUs (AMD EPYC).", "r²SCAN single point with band energies, 5 runs (8 atoms, 384 k-points, spin-polarised): from 12 s (bands at 261 k-points) to 13 s (bands at 320 k-points) on 16 vCPUs (AMD EPYC), summing to 64 s.", "BoltzTraP2, band interpolation and Boltzmann transport (8 atoms, 4 bands, 763 irreducible k-points): 42 s on 4 vCPUs (AMD EPYC).", "Together these used 21 vCPU-minutes."]}}